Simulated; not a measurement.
{"formula": "MnNb4Te8", "space_group": "P6_3/mmc", "property": "Bader charges", "method": {"name": "r²SCAN+rVV10, with Bader's analysis of the density", "program": "our DFT code", "known_error": "In our tests on over 100 crystals, our DFT code's and VASP's mean charges of an element differed by 0.01 e in the median, and by about 0.3 e at most, in perchlorates, where our DFT code's match a calculation with all the electrons."}, "notes": ["Sites are numbered by element in the order of the structure's list, and are given only where an element's atoms differ by 0.05 e or more.", "A Bader charge is not an oxidation state: in a salt it's usually smaller, and in an alloy it also counts how the atoms share the space.", "Our own script averages the atoms' charges, and gives any maximum of the density on a bond between two like atoms of a non-metal or metalloid to those atoms.", "Electrons between the atoms, as in an electride, count as an atom's unless the density has a maximum there.", "The values leave out spin–orbit coupling.", "The remaining notes are on the crystal's structure and ground state.", "r²SCAN+rVV10 can give a metal moments that are too large, or that the real one lacks, and can choose the wrong order."], "structure": {"cell": {"a": 7.454, "c": 13.857}, "sites": [["Mn", "2a", 0, 0, 0], ["Nb", "2b", 0, 0, 0.25], ["Nb", "6h", 0.4853, 0.9706, 0.25], ["Te", "4f", "1/3", "2/3", 0.1093], ["Te", "12k", 0.1701, 0.3402, 0.6238]], "relaxed_in": "r²SCAN+rVV10", "starting_structure": "a guess, made by putting other elements into another crystal's structure, and relaxing or resizing it with learned potentials"}, "values": {"mean_charges_e": {"Mn": 0.95, "Nb": 1.13, "Te": -0.69}, "charges_of_unlike_sites_e": {"Te1": -0.6, "Te2": -0.71}, "mean_basin_volumes_Å3": {"Mn": 12.8, "Nb": 16.2, "Te": 32.0}}, "ground_state": {"method": "r²SCAN+rVV10", "program": "our DFT code", "energy_above_hull_meV_per_atom": 0, "magnetic_order": "antiferromagnetic"}, "run_times": {"this_property": ["Our DFT code, r²SCAN+rVV10 single point with Bader charges (26 atoms, 196 k-points, spin-polarised): 2.6 min on 16 vCPUs (Intel Xeon)."]}}